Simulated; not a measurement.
{"property": "how strain changes a point defect's energies", "host": "monoclinic HfO2", "formula": "HfO2", "defect": "Hg on a site of Hf", "symbol": "Hg_Hf", "method": "Plane-wave PAW DFT, in a supercell of 144 sites with one k-point away from Γ, Gaussian smearing of 0.01 eV and no symmetry, at 0 K and without vibrations, dispersion or spin–orbit coupling. Each charge starts from its own lowest site, structure and spin, which a search of many sites, rebonded shapes and random moves had found in r²SCAN and HSE06, without strain. HSE06 relaxed the atoms to 0.005 eV/Å without strain, and to 0.01 at each strain of the series. DD-r²SCAN and r²SCAN each moved the atoms again, without strain. Each method has its own lattice and elastic constants, and its cutoff's middle is 510 eV in HSE06, 570 eV in DD-r²SCAN and 570 eV in r²SCAN. DD-r²SCAN is a dielectric-dependent global hybrid on r²SCAN, whose 22.0% of exact exchange is the inverse of r²SCAN's optical permittivity. Each relaxed cell was searched for lower electronic states, with an open shell's net spin held. A strained one starts from the unstrained structure and magnetic order, so another form may come lower under strain. Dipoles come from the stress less the perfect supercell's, averaged over the defect's own symmetry. Charged formation energies have Kumagai and Oba's correction, with r²SCAN's static permittivity and its slope in the strain. Their dipoles take the band edge's own slope, in place of the program's estimated offset.", "known_error": "Against measurements, and as a share of their mean size, HSE06 missed the volumes of 12 dopants in Si, Ge, GaAs and diamond by 20% on average, the pressure shifts of 16 levels in Si, Ge, GaAs and InP by 19%, and the traceless dipoles of 6 defects in Si and diamond by 26%, with every clear sign right. Most of those levels' shifts are largely the band's own. No other host was checked, and so no oxide or nitride.", "definitions": "Strain and stress are positive in tension. The conventional cell's a lies along x and its b in the plane of x and y, and tensors are listed as xx, yy, zz, yz, xz and xy. The elastic dipole is minus the formation energy's slope in the strain, with the atoms' chemical potentials fixed. The relaxation volume is that energy's slope in the pressure, where 1 Å³ is 6.24 meV/GPa. It's the crystal's change of volume at a fixed number of sites. An atom's listed neighbours are only its nearest, and may leave out bonds that are over about a tenth longer. A charged defect's values depend on where its electrons go, and have the Fermi level tied to the valence band's top unless they name the conduction band. Where a strain splits either edge, dipoles and slopes take its mean, while the series takes the highest valence state and the lowest conduction one. Under biaxial strain the crystal is a film on the named plane with a free face, and under uniaxial stress a bar along the named direction with free sides, both by linear elasticity. The values hold only for the printed form and its copies under the host's symmetry. Any form on an unlike site or along an unlike bond wasn't strained, though it can lie close in energy and have slopes of the other sign.", "notes": ["By the search it can also take the charge -4, +1 and +2, at which it wasn't strained.", "All the methods share a supercell and k-point that needn't have the host's symmetry. Where an unpaired electron has nearly equal orbitals to choose from, that can pick one or turn the dipole."], "host_crystal": {"space_group": "P2_1/c", "a_b_c_Å": {"HSE06": [5.127, 5.174, 5.302], "DD-r²SCAN": [5.102, 5.164, 5.274], "r²SCAN": [5.113, 5.182, 5.295]}, "β_in_HSE06_degrees": 99.6, "volume_per_atom_Å3": {"HSE06": 11.56, "DD-r²SCAN": 11.42, "r²SCAN": 11.53}, "bulk_modulus_GPa": {"HSE06": 209, "DD-r²SCAN": 202, "r²SCAN": 195}, "elastic_constants_in_HSE06_GPa": {"C11": 358, "C12": 180, "C13": 107, "C15": 45, "C22": 421, "C23": 174, "C25": -9, "C33": 305, "C35": 2, "C44": 97, "C46": -11, "C55": 101, "C66": 141}, "band_gap_eV": {"HSE06": 5.72, "DD-r²SCAN": 6.59, "r²SCAN": 4.59}, "gap_under_pressure_meV_per_GPa": {"HSE06": 0.4, "DD-r²SCAN": 7.8, "r²SCAN": 5.4}, "dipole_to_add_per_unit_charge_for_the_conduction_band_in_HSE06_eV": [0.9, 1.7, -2.1, 0.0, -2.7, 0.0]}, "states": [{"charge": 0, "net_spin_μB": 0, "structure_in_HSE06": {"point_group_within_0.1_Å": "1", "in_words": "One Hg has 6 O at 2.15 to 2.49 Å, and lies on a site of Hf, which in the perfect crystal has 7 neighbours at a mean 2.15 Å. One O lies between the sites, with 1 O at 1.45 Å, 1 Hf at 2.10 Å and 1 Hf at 2.31 Å. A site of O, which in the perfect crystal has 3 neighbours at a mean 2.08 Å, is empty, with 1 Hg at 2.17 Å and 2 Hf at 2.20 to 2.23 Å from its middle. The host's other largest moves are O by 0.50 Å.", "nearest_atoms_Å": ["Hg -0.43 -0.47 -1.61", "O 0.17 0.23 1.27", "O 0.07 0.79 2.61", "Hf -1.06 1.92 1.00", "O 1.41 -1.49 -1.14", "O 0.68 1.29 -2.27", "Hf 2.10 -0.89 0.67", "O -1.23 -1.96 -3.12", "O -1.67 -2.04 -0.32", "O -2.08 0.83 -0.48", "O -1.72 0.76 -3.35"]}, "Bader_charges_and_volumes_in_HSE06": "Hg +1.17 e and 16.7 Å³; O -0.71 e and 11.4 Å³; the perfect host's Hf +2.77 e and 9.8 Å³; the perfect host's O -1.39 e and 12.5 Å³", "elastic_dipole_eV": {"HSE06": [17.3, 13.7, 8.6, -3.4, 2.8, 0.3], "DD-r²SCAN": [17.8, 13.9, 8.7, -3.6, 2.8, 0.4], "r²SCAN": [17.5, 14.0, 8.4, -3.5, 2.6, 0.4]}, "relaxation_volume_Å3": {"HSE06": 9.4, "DD-r²SCAN": 9.6, "r²SCAN": 9.8}, "slopes_of_the_formation_energy": {"meV_per_%_of_biaxial_strain": {"(0 0 1)": {"HSE06": -221, "DD-r²SCAN": -226, "r²SCAN": -227}}, "meV_per_%_of_strain_under_uniaxial_stress": {"[1 0 0]": {"HSE06": -96, "DD-r²SCAN": -101, "r²SCAN": -100}}}}, {"charge": -1, "net_spin_μB": 1, "structure_in_HSE06": {"point_group_within_0.04_Å": "1", "in_words": "One Hg has 6 O at 2.11 to 2.39 Å, and lies 0.15 Å from a site of Hf, which in the perfect crystal has 7 neighbours at a mean 2.15 Å. The largest moments, in μB, are 0.34 on O, 0.21 on Hg and 0.19 on O.", "nearest_atoms_Å": ["Hg 0.00 0.00 0.00", "O 1.84 0.99 0.26", "O -0.77 1.38 -1.52", "O 0.73 -0.80 1.90", "O 1.12 -1.76 -0.83", "O -1.72 -1.27 0.98", "O -1.32 1.58 1.22"]}, "Bader_charges_and_volumes_in_HSE06": "Hg +1.34 e and 14.9 Å³", "elastic_dipole_eV": {"HSE06": [14.8, 11.1, 7.3, 2.0, -0.2, 0.3], "DD-r²SCAN": [15.2, 11.3, 7.6, 2.1, -0.2, 0.4], "r²SCAN": [14.2, 11.6, 7.4, 1.5, 0.2, -0.3]}, "relaxation_volume_Å3": {"HSE06": 8.3, "DD-r²SCAN": 8.8, "r²SCAN": 8.6}, "relaxation_volume_with_the_Fermi_level_at_the_conduction_band_Å3": {"HSE06": 8.2, "DD-r²SCAN": 7.5, "r²SCAN": 7.7}, "slopes_of_the_formation_energy": {"meV_per_%_of_biaxial_strain": {"(0 0 1)": {"HSE06": -191, "DD-r²SCAN": -193, "r²SCAN": -188}}, "meV_per_%_of_strain_under_uniaxial_stress": {"[1 0 0]": {"HSE06": -97, "DD-r²SCAN": -102, "r²SCAN": -89}}}}, {"charge": -2, "net_spin_μB": 0, "structure_in_HSE06": {"point_group_within_0.1_Å": "1", "in_words": "One Hg has 7 O at 2.20 to 2.47 Å, and lies on a site of Hf, which in the perfect crystal has 7 neighbours at a mean 2.15 Å.", "nearest_atoms_Å": ["Hg 0.00 0.00 0.00", "O 1.88 1.06 0.40", "O 1.15 -1.75 -0.69", "O -0.79 1.51 -1.48", "O 0.74 -0.75 2.16", "O -1.27 1.60 1.32", "O -1.28 -1.22 -1.72", "O -1.77 -1.28 1.16"]}, "Bader_charges_and_volumes_in_HSE06": "Hg +1.19 e and 15.7 Å³", "elastic_dipole_eV": {"HSE06": [19.6, 13.7, 8.8, -0.1, 1.0, -1.3], "DD-r²SCAN": [20.2, 13.6, 9.8, -0.1, 1.1, -1.3], "r²SCAN": [19.6, 13.6, 9.4, -0.2, 1.3, -1.3]}, "relaxation_volume_Å3": {"HSE06": 10.4, "DD-r²SCAN": 11.2, "r²SCAN": 11.2}, "relaxation_volume_with_the_Fermi_level_at_the_conduction_band_Å3": {"HSE06": 10.3, "DD-r²SCAN": 8.7, "r²SCAN": 9.5}, "slopes_of_the_formation_energy": {"meV_per_%_of_biaxial_strain": {"(0 0 1)": {"HSE06": -249, "DD-r²SCAN": -242, "r²SCAN": -239}}, "meV_per_%_of_strain_under_uniaxial_stress": {"[1 0 0]": {"HSE06": -127, "DD-r²SCAN": -135, "r²SCAN": -128}}}}], "levels": [{"transition": "(0/-1)", "above_the_valence_band_eV": {"HSE06": 1.38, "DD-r²SCAN": 1.65, "r²SCAN": 0.19}, "growth_of_its_distance_from_the_valence_band_meV_per_GPa": {"HSE06": -7, "DD-r²SCAN": -5, "r²SCAN": -8}, "growth_of_its_distance_from_the_conduction_band_meV_per_GPa": {"HSE06": 7, "DD-r²SCAN": 13, "r²SCAN": 13}}, {"transition": "(-1/-2)", "above_the_valence_band_eV": {"HSE06": 1.42, "DD-r²SCAN": 1.83, "r²SCAN": 0.92}, "growth_of_its_distance_from_the_valence_band_meV_per_GPa": {"HSE06": 13, "DD-r²SCAN": 15, "r²SCAN": 16}, "growth_of_its_distance_from_the_conduction_band_meV_per_GPa": {"HSE06": -13, "DD-r²SCAN": -7, "r²SCAN": -11}}], "agreement_of_the_methods": "Each of the defect's volumes and slopes has 3 methods. Of the 15 that aren't close to zero, they agree on every sign, and their range is a median 7% of the largest size. They agree on the order of the charges' volumes.", "series_in_HSE06": {"hydrostatic_pressure": {"volume_change_%": [-1.5, 0.0, 1.5], "pressure_GPa": [3.05, 0.0, -3.16], "band_gap_eV": [5.732, 5.718, 5.723], "charge_0": {"change_in_formation_energy_meV": [186, 0, -182], "mean_distance_from_Hg_to_its_5_nearest_O_Å": [2.26, 2.273, 2.287]}, "charge_-1": {"change_in_formation_energy_meV": [163, 0, -161], "mean_distance_from_Hg_to_its_5_nearest_O_Å": [2.211, 2.218, 2.227]}, "charge_-2": {"change_in_formation_energy_meV": [210, 0, -199], "mean_distance_from_Hg_to_its_5_nearest_O_Å": [2.288, 2.299, 2.312]}, "(0/-1)_above_the_valence_band_eV": [1.356, 1.38, 1.401], "(-1/-2)_above_the_valence_band_eV": [1.467, 1.42, 1.382], "notes": ["At +1.5%, the two levels of the charge -1 are in reverse order, so it isn't stable at any Fermi level there."]}, "biaxial_strain_on_(0 0 1)": {"strain_%": [-2.0, -1.0, 0.0, 1.0, 2.0], "stress_GPa": [-8.91, -4.41, 0.0, 4.24, 8.28], "volume_change_per_unit_strain": 1.08, "band_gap_eV": [5.882, 5.782, 5.718, 5.67, 5.63], "rise_of_the_valence_top_beyond_its_mean_slope_meV": [-37, -8, 0, -7, -28], "charge_0": {"change_in_formation_energy_meV": [408, 214, 0, -227, -465], "mean_distance_from_Hg_to_its_5_nearest_O_Å": [2.241, 2.256, 2.273, 2.29, 2.309]}, "charge_-1": {"change_in_formation_energy_meV": [364, 191, 0, -192, -383], "mean_distance_from_Hg_to_its_5_nearest_O_Å": [2.212, 2.203, 2.218, 2.233, 2.249]}, "charge_-2": {"change_in_formation_energy_meV": [529, 257, 0, -243, -473], "mean_distance_from_Hg_to_its_5_nearest_O_Å": [2.272, 2.285, 2.299, 2.313, 2.328]}, "(0/-1)_above_the_valence_band_eV": [1.335, 1.357, 1.38, 1.416, 1.462], "(-1/-2)_above_the_valence_band_eV": [1.585, 1.486, 1.42, 1.369, 1.33], "notes": ["At +1% and +2%, the two levels of the charge -1 are in reverse order, so it isn't stable at any Fermi level there."]}, "uniaxial_stress_along_[1 0 0]": {"strain_%": [-1.0, 0.0, 1.0], "stress_GPa": [-2.48, 0.0, 2.59], "volume_change_per_unit_strain": 0.49, "band_gap_eV": [5.737, 5.718, 5.7], "charge_0": {"change_in_formation_energy_meV": [94, 0, -98], "mean_distance_from_Hg_to_its_5_nearest_O_Å": [2.269, 2.273, 2.277]}, "charge_-1": {"change_in_formation_energy_meV": [92, 0, -102], "mean_distance_from_Hg_to_its_5_nearest_O_Å": [2.215, 2.218, 2.224]}, "charge_-2": {"change_in_formation_energy_meV": [124, 0, -131], "mean_distance_from_Hg_to_its_5_nearest_O_Å": [2.3, 2.299, 2.299]}, "(0/-1)_above_the_valence_band_eV": [1.378, 1.38, 1.376], "(-1/-2)_above_the_valence_band_eV": [1.452, 1.42, 1.39]}}, "run_times": ["HSE06 relaxation and search for lower states of the perfect supercell, in the DFT code (144 atoms): 42 s on one H200.", "HSE06 relaxation and search for lower states, in the DFT code, 2 runs (144 atoms): 40 to 48 s each on one H200.", "HSE06 relaxations and searches for lower states under strain of the perfect supercell, in the DFT code, 2 runs (144 atoms): 76 to 92 s each on one H200.", "HSE06 relaxations and searches for lower states under strain of the perfect supercell, in the DFT code (144 atoms): 138 s on one H100.", "HSE06 relaxations and searches for lower states under strain, in the DFT code (144 atoms): 278 s on one H100.", "HSE06 relaxations and searches for lower states under strain, in the DFT code, 2 runs (144 atoms): 249 to 263 s each on one H200.", "HSE06 relaxation and search for lower states, in the DFT code (144 atoms): 41 s on one H100.", "DD-r²SCAN relaxation and search for lower states of the perfect supercell, in the DFT code (144 atoms): 56 s on one H200.", "DD-r²SCAN relaxation and search for lower states, in the DFT code (144 atoms): 59 s on one H100.", "DD-r²SCAN relaxation and search for lower states, in the DFT code, 2 runs (144 atoms): 53 to 76 s each on one H200.", "r²SCAN relaxation and search for lower states of the perfect supercell, in the DFT code (144 atoms): 178 s on 16 vCPUs (AMD EPYC).", "r²SCAN relaxation and search for lower states, in the DFT code, 3 runs (144 atoms): 146 to 258 s each on 16 vCPUs (AMD EPYC)."]}